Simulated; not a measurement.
{"material": "Fm-3m TiC(100) on P-3m1 MgCl₂(0001)", "family": "metals on semiconductors and insulators", "design": {"substrate": "MgCl2", "film": "TiC", "fit": 1}, "method": "One abrupt interface between two stoichiometric slabs in vacuum, at 0 K, with the film strained to the substrate. Indices are on the axes of each space group's standard setting. Each crystal was relaxed beforehand in r²SCAN+rVV10 in VASP. The learned potential PET-MAD ranked its faces and endings, and with D3 chose the arrangement, and but for magnetic metals and some other magnets set the film's thinning and inner displacements and each slab's far face, which DFT holds as they are. r²SCAN+rVV10 in our DFT code (PAW, 480 eV, dipole correction) relaxed up to 6 Å on each side of the interface, and the same atoms of each slab alone, for up to three pairs of endings. The values are those of the pair with the highest work of separation less the cost of its two cuts, which is the potential's less what the bare slabs gain in DFT. Band edges are those of the unstrained bulk crystals in HSE06, plus any spin–orbit shift from r²SCAN in VASP, lined up by the atoms' potentials in each slab's middle, and followed to the interface along any field there.", "check_against_measurements": {"summary": "The barriers were compared with published measurements on 249 pairs, whatever face was measured and with a pair's two barriers related by its measured gap, and were 0.45 eV off for electrons and 0.53 for holes (root mean square), with the largest misses on wide gaps. Their differences between two substrates under one metal beat predicting none, though for electrons only narrowly without the gaps of over 5 eV, but those between two metals on one substrate didn't: they were 0.44 eV off against 0.38, though 70% of those measured at 0.2 eV or more had the right sign. The works were compared with those of 62 pairs, mostly from liquid drops on ceramics or glass and then raised by 28% (the median by which the solid metals' calculated surface energies exceed their liquids' measured surface tensions), and were 0.76 J/m² too high on average, most of all on nitrides, SiC and diamond, and their differences were worse than predicting none (1.04 against 0.54 J/m²). The dipole is unchecked. Where two metals' barriers were calculated to differ by 0.65 eV or more, the measured difference was typically a third of that, so a ranking of metals is the calculation's, and may not hold in real contacts. The 25 electron barriers that were calculated at 0.6 eV or less, with 1.5 eV or more for holes, were 0.5 eV too low on average. About a fifth of the library was added after this comparison: most of its magnets, ordered alloys and semimetals, every crystal of over 24 atoms, and those with Pr, Nd or a noble gas. Eleven electron barriers with those metals, seven of them Cr's, were then 0.77 eV off, or 0.43 without Cr on BN, which was 2.2 eV too low. Three more were stopped unfinished.", "properties": {"electron barrier": {"bar": "missed, with an error in a change of substrate of 0.63 eV, against a bar of 0.40 and 1.31 for predicting no change", "least_change_taken_as_resolved": "0.65 eV"}, "hole barrier": {"bar": "missed, with an error in a change of substrate of 0.80 eV, against a bar of 0.40 and 1.71 for predicting no change", "least_change_taken_as_resolved": "0.8 eV"}}, "failed": {"a barrier's change between two metals on one substrate": "an error of 0.44 eV, against a bar of 0.40 and 0.38 for predicting no change", "work of separation": "an error in a change of 1.04 J/m², against a bar of 0.45 and 0.54 for predicting no change"}}, "warnings": ["Nothing tests how far the two crystals would react in time, or whether this interface could be grown. Other faces, endings or oxygen contents can give very different values."], "caution": "Some of these results are doubtful; see the notes after them.", "substrate": {"formula": "MgCl2", "space_group": "P-3m1", "lattice_lengths_A": [3.615, 3.615, 5.845], "face": "(0001)", "cells_in_the_ending": 1, "outer_planes_before_relaxing": "Cl, Mg at 1.4 Å, Cl at 2.7 Å", "on_the_relaxed_bare_face": "each element's outermost atom lies at a depth of 0.0 Å for Cl and 1.4 Å for Mg", "hse06_gap_eV": 7.0, "r2scan_rvv10_gap_without_spin_orbit_coupling_eV": 6.38, "spin_orbit_coupling_included": false, "bare_ionisation_energy_eV": 8.92, "bare_electron_affinity_eV": 1.92}, "film": {"formula": "TiC", "space_group": "Fm-3m", "lattice_lengths_A": [4.326, 4.326, 4.326], "face": "(100)", "cells_in_the_ending": 1, "outer_planes_before_relaxing": "TiC, TiC at 2.2 Å", "on_the_relaxed_bare_face": "each element's outermost atom lies at a depth of 0.0 Å for C and 0.1 Å for Ti", "note": "The lattice lengths are the unstrained crystal's, and the bare levels the strained film's.", "bare_work_function_eV": 4.61}, "fit": "6 cells of TiC(100) on 5 of MgCl₂(0001), with [01-1] along [1-100], in 56.6 Å² and 132 atoms; the film is strained by +2.3% and −1.5% in the plane and +0.0% along its normal", "values": {"electron_barrier_eV": 2.1, "hole_barrier_eV": 4.9, "work_of_separation_J_per_m2": 0.3, "shortest_distance_across_A": 3.12, "interface_dipole_eV": 0.6}, "standard_errors": {}, "definitions": {"electron_barrier_eV": "The substrate's conduction edge less the Fermi level.", "hole_barrier_eV": "The Fermi level less the substrate's valence edge.", "work_of_separation_J_per_m2": "The energy to part the interface into two relaxed slabs, with the film still strained.", "shortest_distance_across_A": "The shortest distance between an atom of the substrate and one of the film.", "interface_dipole_eV": "How far joining raises the film's levels against the substrate's, from where a common vacuum level puts them."}, "search": ["the learned potential PET-MAD, with D3's dispersion, relaxed 32 placings, and has a work of separation of 0.45 J/m² for this one", "MgCl₂ ends, before relaxing and in one cell of its face, in Cl, Mg at 1.4 Å, Cl at 2.7 Å", "TiC ends, before relaxing and in one cell of its face, in TiC, TiC at 2.2 Å"], "other_endings": [], "bonding": "shortest distance across 3.12 Å (Ti–Cl, the film's atom first); contacts within 1.17 times their covalent radii and 0.7 Å of both atoms' shortest: none", "structure": {"cell_A": [[0.0, 6.261, 0.0], [-9.037, -3.13, 0.0], [0.0, 0.0, 48.0]], "symbols": "Cl Mg Cl Cl Mg Cl Cl Mg Cl Cl Mg Cl Cl Mg Cl Cl Mg Cl Cl Mg Cl Cl Mg Cl Cl Mg Cl Cl Mg Cl Cl Mg Cl Cl Mg Cl Cl Mg Cl Cl Mg Cl Cl Mg Cl Cl Mg Cl Cl Mg Cl Cl Mg Cl Cl Mg Cl Cl Mg Cl Ti C Ti C Ti C Ti C Ti C Ti C Ti C Ti C Ti C Ti C Ti C Ti C Ti C Ti C Ti C Ti C Ti C Ti C Ti C Ti C Ti C Ti C Ti C Ti C Ti C Ti C Ti C Ti C Ti C Ti C Ti C Ti C Ti C Ti C Ti C Ti C", "substrate_atoms": 60, "positions_from_the_learned_potential_A": [[-5.43, 1.04, 7.05], [-7.24, -0.0, 8.43], [-7.23, 2.08, 9.79], [-5.42, 1.04, 12.88], [-7.23, -0.0, 14.25], [-7.23, 2.09, 15.62], [-5.42, 1.04, 18.73], [-7.23, -0.0, 20.09], [-7.23, 2.09, 21.46], [-5.44, 1.02, 24.51], [-7.23, -0.01, 25.84], [-7.29, 2.06, 27.26], [-1.81, 1.04, 7.05], [-3.62, -0.0, 8.43], [-3.62, 2.08, 9.79], [-1.81, 1.04, 12.88], [-3.61, -0.0, 14.25], [-3.61, 2.09, 15.62], [-1.81, 1.04, 18.73], [-3.61, -0.0, 20.09], [-3.61, 2.09, 21.46], [-1.81, 1.03, 24.51], [-3.61, -0.02, 25.84], [-3.65, 2.06, 27.21], [-3.62, 4.17, 7.05], [-5.43, 3.13, 8.43], [-5.43, -1.05, 9.79], [-3.61, 4.17, 12.88], [-5.42, 3.13, 14.25], [-5.42, -1.04, 15.62], [-3.61, 4.17, 18.73], [-5.42, 3.13, 20.09], [-5.42, -1.04, 21.46], [-3.6, 4.16, 24.5], [-5.42, 3.12, 25.84], [-5.36, -1.07, 27.26], [-7.23, -2.09, 7.05], [-0.01, 6.26, 8.43], [-0.0, 2.08, 9.79], [-7.23, -2.09, 12.88], [0.0, 0.0, 14.25], [-9.04, -1.04, 15.62], [-7.23, -2.09, 18.73], [0.0, 0.0, 20.09], [-9.04, -1.04, 21.46], [-7.21, -2.11, 24.51], [-0.0, 6.24, 25.84], [-9.0, -1.07, 27.21], [-0.0, 4.17, 7.05], [-1.81, 3.13, 8.43], [-1.81, 5.21, 9.79], [-0.0, 4.17, 12.88], [-1.81, 3.13, 14.25], [-1.81, 5.22, 15.62], [-0.0, 4.17, 18.73], [-1.81, 3.13, 20.09], [-1.81, 5.22, 21.46], [-0.01, 4.16, 24.5], [-1.81, 3.12, 25.84], [-1.8, 5.19, 27.27], [-3.3, 3.6, 40.85], [-1.79, 2.03, 40.95], [-1.79, 2.03, 38.77], [-3.3, 3.59, 38.79], [-3.3, 3.6, 36.63], [-1.79, 2.03, 36.64], [-1.79, 2.03, 34.48], [-3.3, 3.6, 34.47], [-3.3, 3.6, 32.33], [-1.79, 2.03, 32.32], [-1.79, 2.03, 30.27], [-3.3, 3.6, 30.17], [-3.3, 0.46, 40.85], [-1.79, 5.16, 40.95], [-1.79, 5.16, 38.77], [-3.3, 0.46, 38.79], [-3.3, 0.47, 36.63], [-1.79, 5.16, 36.64], [-1.79, 5.16, 34.47], [-3.3, 0.46, 34.47], [-3.3, 0.46, 32.33], [-1.79, 5.16, 32.31], [-1.79, 5.16, 30.22], [-3.3, 0.46, 30.17], [-6.31, 3.6, 40.85], [-4.8, 2.03, 40.95], [-4.8, 2.03, 38.77], [-6.31, 3.59, 38.79], [-6.31, 3.6, 36.63], [-4.8, 2.03, 36.64], [-4.8, 2.03, 34.48], [-6.31, 3.6, 34.47], [-6.31, 3.6, 32.33], [-4.8, 2.03, 32.31], [-4.8, 2.03, 30.25], [-6.31, 3.6, 30.16], [-6.31, 0.46, 40.85], [-4.8, -1.1, 40.95], [-4.8, -1.1, 38.77], [-6.31, 0.46, 38.79], [-6.31, 0.47, 36.63], [-4.8, -1.1, 36.64], [-4.8, -1.1, 34.47], [-6.31, 0.46, 34.47], [-6.31, 0.47, 32.33], [-4.81, -1.1, 32.31], [-4.81, -1.1, 30.22], [-6.31, 0.47, 30.16], [-0.29, 0.46, 40.85], [-7.82, 2.03, 40.95], [-7.82, 2.03, 38.77], [-0.29, 0.46, 38.79], [-0.29, 0.47, 36.63], [-7.82, 2.03, 36.64], [-7.82, 2.03, 34.47], [-0.29, 0.46, 34.47], [-0.29, 0.46, 32.33], [-7.82, 2.03, 32.31], [-7.81, 2.03, 30.22], [-0.29, 0.46, 30.17], [-0.29, 3.6, 40.85], [-7.82, -1.1, 40.95], [-7.82, -1.1, 38.77], [-0.29, 3.59, 38.79], [-0.29, 3.6, 36.63], [-7.82, -1.1, 36.64], [-7.82, -1.1, 34.48], [-0.29, 3.6, 34.47], [-0.29, 3.6, 32.33], [-7.82, -1.1, 32.31], [-7.83, -1.1, 30.25], [-0.29, 3.6, 30.17]], "relaxed_positions_A": [[-5.43, 1.04, 7.05], [-7.24, -0.0, 8.43], [-7.23, 2.08, 9.79], [-5.42, 1.04, 12.88], [-7.23, 0.0, 14.25], [-7.23, 2.09, 15.62], [-5.42, 1.04, 18.73], [-7.23, 0.0, 20.09], [-7.23, 2.09, 21.46], [-5.43, 1.02, 24.44], [-7.22, -0.02, 25.8], [-7.25, 2.06, 27.17], [-1.81, 1.04, 7.05], [-3.62, -0.0, 8.43], [-3.62, 2.08, 9.79], [-1.81, 1.04, 12.88], [-3.61, 0.0, 14.25], [-3.61, 2.09, 15.62], [-1.81, 1.04, 18.73], [-3.61, 0.0, 20.09], [-3.61, 2.09, 21.46], [-1.8, 1.02, 24.44], [-3.61, -0.02, 25.8], [-3.62, 2.06, 27.14], [-3.62, 4.17, 7.05], [-5.43, 3.13, 8.43], [-5.43, -1.05, 9.79], [-3.61, 4.17, 12.88], [-5.42, 3.13, 14.25], [-5.42, -1.04, 15.62], [-3.61, 4.17, 18.73], [-5.42, 3.13, 20.09], [-5.42, -1.04, 21.46], [-3.6, 4.16, 24.43], [-5.42, 3.11, 25.8], [-5.39, -1.07, 27.17], [-7.23, -2.09, 7.05], [-0.01, 6.26, 8.43], [-0.0, 2.08, 9.79], [-7.23, -2.09, 12.88], [0.0, 0.0, 14.25], [-9.04, -1.04, 15.62], [-7.23, -2.09, 18.73], [0.0, 0.0, 20.09], [-9.04, -1.04, 21.46], [-7.21, -2.11, 24.44], [0.0, 6.24, 25.8], [-9.02, -1.07, 27.14], [-0.0, 4.17, 7.05], [-1.81, 3.13, 8.43], [-1.81, 5.21, 9.79], [0.0, 4.17, 12.88], [-1.81, 3.13, 14.25], [-1.81, 5.22, 15.62], [0.0, 4.17, 18.73], [-1.81, 3.13, 20.09], [-1.81, 5.22, 21.46], [-0.0, 4.16, 24.43], [-1.8, 3.12, 25.8], [-1.8, 5.19, 27.18], [-3.3, 3.6, 40.94], [-1.79, 2.03, 41.04], [-1.79, 2.03, 38.85], [-3.3, 3.6, 38.87], [-3.3, 3.6, 36.71], [-1.79, 2.03, 36.72], [-1.79, 2.03, 34.56], [-3.3, 3.6, 34.55], [-3.3, 3.6, 32.42], [-1.79, 2.03, 32.39], [-1.79, 2.03, 30.33], [-3.3, 3.6, 30.22], [-3.3, 0.47, 40.94], [-1.79, 5.16, 41.04], [-1.79, 5.16, 38.85], [-3.3, 0.47, 38.87], [-3.3, 0.47, 36.71], [-1.79, 5.16, 36.72], [-1.79, 5.16, 34.56], [-3.3, 0.47, 34.55], [-3.3, 0.46, 32.42], [-1.79, 5.16, 32.39], [-1.79, 5.16, 30.31], [-3.3, 0.47, 30.22], [-6.31, 3.6, 40.94], [-4.8, 2.03, 41.04], [-4.8, 2.03, 38.85], [-6.31, 3.6, 38.87], [-6.31, 3.6, 36.71], [-4.8, 2.03, 36.72], [-4.8, 2.03, 34.56], [-6.31, 3.6, 34.55], [-6.31, 3.6, 32.42], [-4.8, 2.03, 32.39], [-4.8, 2.03, 30.33], [-6.31, 3.6, 30.22], [-6.31, 0.47, 40.94], [-4.8, -1.1, 41.04], [-4.8, -1.1, 38.85], [-6.31, 0.47, 38.87], [-6.31, 0.47, 36.71], [-4.8, -1.1, 36.72], [-4.8, -1.1, 34.56], [-6.31, 0.47, 34.55], [-6.31, 0.47, 32.42], [-4.8, -1.1, 32.39], [-4.81, -1.1, 30.31], [-6.31, 0.47, 30.22], [-0.29, 0.47, 40.94], [-7.82, 2.03, 41.04], [-7.82, 2.03, 38.85], [-0.29, 0.47, 38.87], [-0.29, 0.47, 36.71], [-7.82, 2.03, 36.72], [-7.82, 2.03, 34.56], [-0.29, 0.47, 34.55], [-0.29, 0.46, 32.42], [-7.82, 2.03, 32.39], [-7.81, 2.03, 30.31], [-0.28, 0.47, 30.22], [-0.29, 3.6, 40.94], [-7.82, -1.1, 41.04], [-7.82, -1.1, 38.85], [-0.29, 3.6, 38.87], [-0.29, 3.6, 36.71], [-7.82, -1.1, 36.72], [-7.82, -1.1, 34.56], [-0.29, 3.6, 34.55], [-0.29, 3.6, 32.42], [-7.82, -1.1, 32.39], [-7.82, -1.1, 30.33], [-0.29, 3.6, 30.22]], "largest_force_eV_per_A": 0.029}, "notes_on_the_results": {"known_limit": "Against measurements of liquid metals on crystals with a gap, this method's works of separation did worse than predicting no change. They are those of ideal, clean faces, and can be many times the measured ones, above all on diamond, SiC and nitrides. "}, "run_times": ["structure search with the learned potential PET-MAD and D3 (132 atoms): 179 s on 16 vCPUs (AMD EPYC).", "r²SCAN+rVV10 potentials and edges of a bulk crystal in our DFT code (3 atoms): 4 s on 16 vCPUs (AMD EPYC).", "HSE06 band edges of a bulk crystal in our DFT code (3 atoms): 5 s on 16 vCPUs (AMD EPYC).", "r²SCAN+rVV10 relaxation of a slab in our DFT code, 3 runs (60 to 132 atoms): 29 to 335 s each on 16 vCPUs (AMD EPYC, Intel Xeon).", "r²SCAN+rVV10 single point of a slab in our DFT code, 3 runs (60 to 132 atoms): 33 to 975 s each on 16 vCPUs (AMD EPYC, Intel Xeon)."]}